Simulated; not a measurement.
{"title": "Ordered monolayers of R–OH (R = dodecyl) on bare Ir(111)", "method": "Plane-wave PAW DFT in VASP 6.6.1, at 0 K with no vibrations. rev-vdW-DF2 relaxed the structures, and r²SCAN+rVV10, optB88-vdW and BEEF-vdW are single points on those. The three vdW-DFs use VASP's recommended PAW datasets at 500 eV, and r²SCAN+rVV10 harder ones at 600 eV. The single points have real-space projectors, a dipole correction and on a metal a finer mesh of k-points than the relaxations. Smearing is Gaussian, of 0.15 eV on a metal and otherwise 0.03, and energies are extrapolated to none. At each density, rigid molecules with extended chains were packed from random starts, the learned potential PET-MAD-S with D3 relaxed and varied the best of those, and DFT relaxed the lowest few. The free molecule is the lowest of up to four conformers, with its chain extended.", "known_errors": "This kind of calculation missed our marks against measured monolayers, each of which was compared at its measured density, or else at the one with the lowest energy per molecule. For 33 layers the change of work function was off by 0.5 to 0.6 eV (69 to 87%, by the functional), mostly too negative, which is about as poor as guessing one value. Only 8 of those were measured from a clean face, and there rev-vdW-DF2 was off by 0.4 eV (56%). The tilts of 22 were off by 23° (109%), mostly too large. The thicknesses of 13 were off by 18%, and the densities of 18 by 19%, both mostly too small. The energies are unchecked. A second, harder search of 55 random layers found a packing over 0.1 eV lower for 3 of them, by up to 0.3 eV (16%). It moved their changes of work function, which depend strongly on the packing, by about 0.14 eV (12%) on average, and by up to 1.6 eV. Finer k-points moved 16 layers' energies by at most 0.02 eV (0.3% on average). The layer is a perfect crystal with at most three molecules in its cell, on a flat face. So small a cell can space the heads unevenly, which overstates a layer's crowding. A real layer has disordered chains, domains and pinholes, and may rebuild the face, as thiolates do on Cu, Ag and Au by binding adatoms. The search started from the stated form of the head, with acidic protons free to move, so another form may be lower. No barrier to forming the layer, or to its falling apart, was calculated. The energies leave out the entropy that a gas loses on binding, and any solvent, so they don't by themselves say which density forms. ", "face": {"name": "bare Ir(111)", "made": "The slab was cut from the bulk crystal, with 4 atomic layers. The lowest 2 are held at the bulk's places. It keeps the lattice constants of r²SCAN+rVV10, and was relaxed again in each layer's own cell."}, "molecule": {"formula": "C₁₂H₂₆O", "smiles": "OCCCCCCCCCCCC", "R": "dodecyl"}, "equation": "R–OH → RO* + ½ H₂", "notation": "* marks what is on the face, and a negative energy is downhill from the clean face and the gas. A tilt is from the face's normal, and the thickness runs from the clean face's highest atom to each molecule's highest, both other than H, and is averaged over the cell's molecules. The change of work function is that of the vacuum level over the face, against that under the slab.", "layers": [{"molecules_per_nm²": 5.24, "area_per_molecule_Å²": 19.1, "molecules_in_the_cell": 1, "k_points": "10×10", "energy_of_the_equation_per_molecule_eV": {"optB88-vdW": -1.31}, "energy_per_area_in_rev-vdW-DF2_eV_per_nm²": -4.6, "change_of_work_function_eV": {"rev-vdW-DF2": -1.25, "r²SCAN+rVV10": -1.16, "optB88-vdW": -1.19, "BEEF-vdW": -1.04}, "work_function_of_the_clean_slab_eV": {"rev-vdW-DF2": 5.79, "r²SCAN+rVV10": 5.64, "optB88-vdW": 5.77, "BEEF-vdW": 5.72}, "tilt_of_each_tail_degrees": [4], "thickness_Å": 17.0, "gauche_bonds_within_the_cell's_tails": 0, "each_molecule's_bonds_to_the_face_Å": ["O–Ir 1.98"], "packings_relaxed_with_the_potential": 52, "DFT's_other_packings_above_it_eV_per_molecule": [0.0, 0.05]}, {"molecules_per_nm²": 4.49, "area_per_molecule_Å²": 22.3, "molecules_in_the_cell": 2, "k_points": "5×9", "energy_of_the_equation_per_molecule_eV": {"optB88-vdW": -1.39}, "energy_per_area_in_rev-vdW-DF2_eV_per_nm²": -4.3, "change_of_work_function_eV": {"rev-vdW-DF2": -1.51, "r²SCAN+rVV10": -1.46, "optB88-vdW": -1.44, "BEEF-vdW": -1.32}, "work_function_of_the_clean_slab_eV": {"rev-vdW-DF2": 5.78, "r²SCAN+rVV10": 5.64, "optB88-vdW": 5.77, "BEEF-vdW": 5.72}, "tilt_of_each_tail_degrees": [38, 38], "thickness_Å": 13.8, "gauche_bonds_within_the_cell's_tails": 0, "each_molecule's_bonds_to_the_face_Å": ["O–Ir 2.16, O–Ir 2.17", "O–Ir 2.00"], "packings_relaxed_with_the_potential": 80, "DFT's_other_packings_above_it_eV_per_molecule": [0.02, 0.03]}, {"molecules_per_nm²": 3.93, "area_per_molecule_Å²": 25.5, "molecules_in_the_cell": 1, "k_points": "9×9", "energy_of_the_equation_per_molecule_eV": {"optB88-vdW": -1.43}, "energy_per_area_in_rev-vdW-DF2_eV_per_nm²": -4.0, "change_of_work_function_eV": {"rev-vdW-DF2": -1.29, "r²SCAN+rVV10": -1.25, "optB88-vdW": -1.23, "BEEF-vdW": -1.11}, "work_function_of_the_clean_slab_eV": {"rev-vdW-DF2": 5.78, "r²SCAN+rVV10": 5.63, "optB88-vdW": 5.76, "BEEF-vdW": 5.72}, "tilt_of_each_tail_degrees": [48], "thickness_Å": 11.9, "gauche_bonds_within_the_cell's_tails": 0, "each_molecule's_bonds_to_the_face_Å": ["O–Ir 2.01"], "packings_relaxed_with_the_potential": 61, "DFT's_other_packings_above_it_eV_per_molecule": [0.01, 0.07]}], "between_the_densities": {"molecules_per_nm²_with_the_lowest_energy_per_molecule": {"rev-vdW-DF2": 3.93, "r²SCAN+rVV10": 3.93, "optB88-vdW": 3.93, "BEEF-vdW": 5.24}, "one_density_is_within_0.05_eV_of_the_lowest_in_every_method": false, "energy_of_each_added_molecule_eV": {"from 3.93 to 4.49 per nm²": {"rev-vdW-DF2": -0.6, "r²SCAN+rVV10": -0.4, "optB88-vdW": -1.1, "BEEF-vdW": -0.9}, "from 4.49 to 5.24 per nm²": {"rev-vdW-DF2": -0.4, "r²SCAN+rVV10": -0.1, "optB88-vdW": -0.8, "BEEF-vdW": -1.6}}, "note": "An added molecule's energy is a small difference between two layers, which magnifies their errors several times."}, "structure_of_one_layer": {"molecules_per_nm²": 4.49, "cell_Å": [[-9.488, -2.348, 0.0], [0.0, -4.695, 0.0], [0.0, 0.0, 42.0]], "atoms_Å": ["Ir -2.71 -3.13 1.00 held", "Ir -1.36 -3.91 3.21 held", "Ir 0.00 -4.69 5.40", "Ir -8.15 -3.12 7.67", "Ir 0.00 -3.13 1.00 held", "Ir -8.13 -6.26 3.21 held", "Ir -6.78 -2.34 5.42", "Ir -5.43 -3.12 7.62", "Ir -1.36 -0.78 1.00 held", "Ir 0.00 -1.57 3.21 held", "Ir -8.13 -4.66 5.45", "Ir -6.76 -5.45 7.57", "Ir -6.78 -5.48 1.00 held", "Ir -5.42 -1.57 3.21 held", "Ir -4.06 -2.34 5.44", "Ir -2.70 -3.12 7.60", "Ir -8.13 -3.13 1.00 held", "Ir -6.78 -3.91 3.21 held", "Ir -5.41 -4.70 5.42", "Ir -4.07 -5.46 7.73", "Ir -5.42 -3.13 1.00 held", "Ir -4.07 -3.91 3.21 held", "Ir -2.73 -4.70 5.44", "Ir -1.38 -0.81 7.59", "Ir -4.07 -5.48 1.00 held", "Ir -2.71 -1.57 3.21 held", "Ir -1.33 -2.36 5.44", "Ir -0.02 -3.16 7.68", "O 0.80 -4.22 9.37", "C -0.07 -4.75 10.38", "C 0.71 -5.62 11.35", "C 1.72 -4.83 12.18", "C 2.37 -5.64 13.30", "C 3.27 -4.81 14.21", "C 3.94 -5.62 15.32", "C 4.80 -4.77 16.25", "C 5.50 -5.58 17.34", "C 6.36 -4.72 18.27", "C 7.05 -5.51 19.38", "C 7.95 -4.66 20.28", "C 8.62 -5.45 21.39", "H -0.90 -5.33 9.90", "H -0.53 -3.88 10.90", "H 1.21 -6.43 10.77", "H -0.02 -6.12 12.02", "H 1.21 -3.95 12.63", "H 2.50 -4.41 11.51", "H 1.57 -6.11 13.91", "H 2.95 -6.48 12.87", "H 2.67 -4.00 14.67", "H 4.04 -4.30 13.60", "H 4.57 -6.41 14.86", "H 3.17 -6.15 15.91", "H 5.56 -4.22 15.65", "H 4.17 -3.99 16.72", "H 4.74 -6.12 17.94", "H 6.13 -6.36 16.88", "H 5.74 -3.92 18.72", "H 7.13 -4.19 17.67", "H 7.65 -6.33 18.93", "H 6.28 -6.01 20.01", "H 8.72 -4.17 19.65", "H 7.35 -3.84 20.71", "H 7.88 -5.90 22.07", "H 9.28 -4.81 22.00", "H 9.24 -6.27 20.98", "O -4.08 -5.36 9.73", "C -4.72 -4.32 10.41", "C -3.76 -3.55 11.31", "C -3.11 -4.42 12.39", "C -2.22 -3.61 13.33", "C -1.52 -4.45 14.40", "C -0.63 -3.62 15.33", "C 0.06 -4.46 16.41", "C 0.95 -3.64 17.35", "C 1.62 -4.49 18.43", "C 2.50 -3.68 19.38", "C 3.15 -4.54 20.47", "C 4.03 -3.73 21.43", "H -5.58 -4.73 10.98", "H -5.19 -3.57 9.69", "H -4.31 -2.71 11.76", "H -2.98 -3.09 10.66", "H -2.53 -5.23 11.91", "H -3.90 -4.92 12.98", "H -1.45 -3.07 12.73", "H -2.82 -2.81 13.81", "H -0.92 -5.24 13.92", "H -2.29 -4.97 15.00", "H -1.23 -2.82 15.80", "H 0.14 -3.11 14.72", "H -0.71 -4.98 17.01", "H 0.66 -5.26 15.93", "H 1.72 -3.12 16.75", "H 0.34 -2.84 17.82", "H 2.23 -5.28 17.95", "H 0.84 -5.02 19.01", "H 1.90 -2.88 19.86", "H 3.29 -3.16 18.81", "H 2.36 -5.06 21.04", "H 3.76 -5.33 19.99", "H 4.83 -3.21 20.88", "H 4.50 -4.38 22.18", "H 3.44 -2.97 21.96"]}, "run_times": ["rev-vdW-DF2 relaxation of a molecule in VASP, with the learned potential PET-MAD-S choosing the steps, 2 runs (39 atoms): 307 to 348 s each on 32 vCPUs (AMD EPYC).", "single points of a molecule in VASP, in rev-vdW-DF2, optB88-vdW, BEEF-vdW (39 atoms): 486 s on 32 vCPUs (AMD EPYC).", "single points of a molecule in VASP, in r²SCAN+rVV10 (39 atoms): 448 s on 32 vCPUs (AMD EPYC).", "rev-vdW-DF2 relaxation of a molecule in VASP, with the learned potential PET-MAD-S choosing the steps (2 atoms): 160 s on 8 vCPUs (AMD EPYC).", "single points of a molecule in VASP, in rev-vdW-DF2, optB88-vdW, BEEF-vdW (2 atoms): 206 s on 8 vCPUs (AMD EPYC).", "single points of a molecule in VASP, in r²SCAN+rVV10 (2 atoms): 183 s on 8 vCPUs (AMD EPYC).", "search over packings with the learned potential PET-MAD-S and D3, 2 runs (50 to 54 atoms): 205 to 210 s each on 16 vCPUs (AMD EPYC).", "rev-vdW-DF2 relaxation in VASP, with the learned potential PET-MAD-S choosing the steps, 10 runs (12 to 50 atoms): 575 to 2,113 s each on 16 vCPUs (AMD EPYC, Intel Xeon).", "single points in VASP, in rev-vdW-DF2, optB88-vdW, BEEF-vdW, 5 runs (12 to 50 atoms): 1,481 to 3,554 s each on 16 vCPUs (AMD EPYC).", "single points in VASP, in r²SCAN+rVV10, 6 runs (12 to 104 atoms): 1,293 to 7,134 s each on 32 vCPUs (AMD EPYC, Intel Xeon).", "single points in VASP, in rev-vdW-DF2, with spin (50 atoms): 959 s on 16 vCPUs (Intel Xeon).", "search over packings with the learned potential PET-MAD-S and D3 (104 atoms): 574 s on 32 vCPUs (Intel Xeon).", "rev-vdW-DF2 relaxation in VASP, with the learned potential PET-MAD-S choosing the steps, 6 runs (54 to 104 atoms): 924 to 4,968 s each on 32 vCPUs (AMD EPYC, Intel Xeon).", "single points in VASP, in rev-vdW-DF2, optB88-vdW, BEEF-vdW, 3 runs (54 to 104 atoms): 1,491 to 3,882 s each on 32 vCPUs (AMD EPYC, Intel Xeon).", "single points in VASP, in rev-vdW-DF2, with spin, 2 runs (54 to 104 atoms): 859 to 1,609 s each on 32 vCPUs (AMD EPYC, Intel Xeon)."]}